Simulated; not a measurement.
{"formula": "Fr2HgPdCl6", "space_group": "I4/mmm", "property": "orbital make-up of the electronic states", "method": {"name": "r²SCAN+rVV10, with Löwdin's projections of the states", "program": "our DFT code", "known_error": "In our tests on 61 crystals, our DFT code and VASP agreed within 0.05 eV on a centre and 1 point on a share nine times in ten, but another choice of orbitals often changes a share by 10 to 60% of itself, and typically moves a centre by 0.1 eV, or by 0.3 for an early metal's d and 0.7 for a metal's p."}, "notes": ["Our DFT code projects the states on free atoms' orbitals, made orthogonal by Löwdin's method, and our own script averages over energy, so counts and shares are approximate.", "A shell's centre is the mean energy of the middle 80% of its filled states, over all its element's atoms, and its marks are the means around their 10% and 90% points. Its count includes its share of the bonds, so a formally empty shell has one too.", "Energies are from the valence-band top, and states are counted down to −12 eV, or −17 for Hg 5d and Cl 3p. A shell may have gaps between its marks, so its centre is a mean and needn't be a level. Weight in a distant band can pull a mark far out, and the centre too.", "The shares of the highest filled and the lowest empty state are means over any states that are degenerate with them. Those within 0.3 eV can differ, since a flatter band nearby can outweigh that state.", "The rest of the states lies in shells that aren't named, such as most elements' outer s, or in no orbital, as between the atoms. Most metals' empty p shells aren't projected on, so their neighbours' counts and shares take in part of that weight.", "These states are calculated without spin–orbit coupling, which would split Hg 5d.", "The remaining notes are on the crystal's structure and ground state.", "Nearly all the compounds of Fr from which the hull is built are copies of like elements' compounds, so a missing competing phase is likelier than usual.", "In our tests on compounds of Rh, Ir, Pd, Pt or Au with oxygen or a halogen, the gap in r²SCAN+rVV10 was typically 30 to 50% narrower than HSE06's, which may itself be too wide."], "structure": {"cell": {"a": 7.44, "c": 10.671}, "sites": [["Fr", "4d", 0, 0.5, 0.25], ["Hg", "2a", 0, 0, 0], ["Pd", "2b", 0, 0, 0.5], ["Cl", "4e", 0, 0, 0.2203], ["Cl", "8h", 0.2789, 0.2789, 0]], "relaxed_in": "r²SCAN+rVV10", "starting_structure": "a guess, made by putting other elements into another crystal's structure, with its cell estimated from like compounds, by learned potentials and a fit to DFT's volumes"}, "values": {"filled_shells": {"Hg 5d": {"electrons_per_atom": 9.9, "centre_eV": -6.53, "lower_mark_eV": -7.3, "upper_mark_eV": -4.7}, "Pd 4d": {"electrons_per_atom": 8.7, "centre_eV": -1.79, "lower_mark_eV": -4.3, "upper_mark_eV": -0.4}, "Cl 3p": {"electrons_per_atom": 5.6, "centre_eV": -2.59, "lower_mark_eV": -4.9, "upper_mark_eV": -1.1}}, "shares_within_0.3_eV_of_the_valence_band_top_percent": {"Pd 4d": 64, "Cl 3p": 24, "Hg 5d": 1, "the rest": 12}, "shares_within_0.3_eV_of_the_conduction_band_bottom_percent": {"Cl 3p": 46, "Pd 4d": 40, "Hg 5d": 2, "the rest": 11}, "shares_of_the_highest_filled_state_percent": {"Pd 4d": 59, "Cl 3p": 25, "Hg 5d": 1, "the rest": 14}, "shares_of_the_lowest_empty_state_percent": {"Cl 3p": 47, "Pd 4d": 29, "Hg 5d": 6, "the rest": 19}}, "ground_state": {"method": "r²SCAN+rVV10", "program": "our DFT code", "energy_above_hull_meV_per_atom": 0, "magnetic_order": "none"}, "run_times": {"this_property": ["Our DFT code, r²SCAN+rVV10 single point with density of states (10 atoms, 5×5×5 k-mesh, 11×11×11 k-mesh for the density of states): 13 s on 16 vCPUs (AMD EPYC)."]}}